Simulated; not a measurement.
{"material": "R3m NiS(11-20) on Pnnm RuP₂(010)", "family": "metals on semiconductors and insulators", "design": {"substrate": "RuP2", "film": "NiS", "fit": 1}, "method": "One abrupt interface between two stoichiometric slabs in vacuum, at 0 K, with the film strained to the substrate. Indices are on the axes of each space group's standard setting. Each crystal was relaxed beforehand in r²SCAN+rVV10 in VASP. The learned potential PET-MAD ranked its faces and endings, and with D3 chose the arrangement, and but for magnetic metals and some other magnets set the film's thinning and inner displacements and each slab's far face, which DFT holds as they are. r²SCAN+rVV10 in our DFT code (PAW, 480 eV, dipole correction) relaxed up to 6 Å on each side of the interface, and the same atoms of each slab alone, for up to three pairs of endings. The values are those of the pair whose joined cell has the lowest energy in that DFT, once their unlike far faces are allowed for. The joined cells have the same atoms, and what one far face costs more than another is taken from single points of the same method, on slabs as wide as one repeat of the ending, which have those far faces, as the potential relaxed them, under the same top. Band edges are those of the unstrained bulk crystals in HSE06, plus any spin–orbit shift, lined up by the atoms' potentials in each slab's middle, and followed to the interface along any field there. The spin–orbit shifts of RuP₂ are from r²SCAN in VASP.", "check_against_measurements": {"summary": "The barriers were compared with published measurements on 249 pairs, whatever face was measured and with a pair's two barriers related by its measured gap, and were 0.45 eV off for electrons and 0.53 for holes (root mean square), with the largest misses on wide gaps. Their differences between two substrates under one metal beat predicting none, though for electrons only narrowly without the gaps of over 5 eV, but those between two metals on one substrate didn't: they were 0.44 eV off against 0.38, though 70% of those measured at 0.2 eV or more had the right sign. The works were compared with those of 62 pairs, mostly from liquid drops on ceramics or glass and then raised by 28% (the median by which the solid metals' calculated surface energies exceed their liquids' measured surface tensions), and were 0.76 J/m² too high on average, most of all on nitrides, SiC and diamond, and their differences were worse than predicting none (1.04 against 0.54 J/m²). The dipole is unchecked. Where two metals' barriers were calculated to differ by 0.65 eV or more, the measured difference was typically a third of that, so a ranking of metals is the calculation's, and may not hold in real contacts. The 25 electron barriers that were calculated at 0.6 eV or less, with 1.5 eV or more for holes, were 0.5 eV too low on average. About a fifth of the library was added after this comparison: most of its magnets, ordered alloys and semimetals, every crystal of over 24 atoms, and those with Pr, Nd or a noble gas. Eleven electron barriers with those metals, seven of them Cr's, were then 0.77 eV off, or 0.43 without Cr on BN, which was 2.2 eV too low. Three more were stopped unfinished.", "properties": {"electron barrier": {"bar": "missed, with an error in a change of substrate of 0.63 eV, against a bar of 0.40 and 1.31 for predicting no change", "least_change_taken_as_resolved": "0.65 eV"}, "hole barrier": {"bar": "missed, with an error in a change of substrate of 0.80 eV, against a bar of 0.40 and 1.71 for predicting no change", "least_change_taken_as_resolved": "0.8 eV"}}, "failed": {"a barrier's change between two metals on one substrate": "an error of 0.44 eV, against a bar of 0.40 and 0.38 for predicting no change", "work of separation": "an error in a change of 1.04 J/m², against a bar of 0.45 and 0.54 for predicting no change"}}, "known_limit": "Against measurements of liquid metals on crystals with a gap, this method's works of separation did worse than predicting no change. They are those of ideal, clean faces, and can be many times the measured ones, above all on diamond, SiC and nitrides.", "warnings": ["Nothing tests how far the two crystals would react in time, or whether this interface could be grown. Other faces, endings or oxygen contents can give very different values."], "caution": "Some of these results are doubtful; see the notes after them.", "substrate": {"formula": "RuP2", "space_group": "Pnnm", "lattice_lengths_A": [5.105, 5.891, 2.889], "face": "(010)", "cells_in_the_ending": 1, "outer_planes_before_relaxing": "P, Ru at 0.7 Å, P at 1.5 Å, P at 2.9 Å", "on_the_relaxed_bare_face": "each element's outermost atom lies at a depth of 0.0 Å for P and 0.9 Å for Ru", "hse06_gap_eV": 1.04, "r2scan_rvv10_gap_without_spin_orbit_coupling_eV": 0.61, "spin_orbit_coupling_included": true, "bare_ionisation_energy_eV": 6.23, "bare_electron_affinity_eV": 5.18}, "film": {"formula": "NiS", "space_group": "R3m", "lattice_lengths_A": [9.471, 9.471, 3.118], "face": "(11-20)", "cells_in_the_ending": 1, "outer_planes_before_relaxing": "NiS, Ni at 1.2 Å, S at 1.6 Å", "on_the_relaxed_bare_face": "each element's outermost atom lies at a depth of 0.0 Å for S and 0.8 Å for Ni", "note": "The lattice lengths are the unstrained crystal's, and the bare levels the strained film's.", "bare_work_function_eV": 5.44}, "fit": "5 cells of NiS(11-20) on 6 of RuP₂(010), with [1-10-1] along [001], in 88.5 Å² and 234 atoms; the film is strained by +3.9% and −0.1% in the plane and −1.0% along its normal", "values": {"electron_barrier_eV": -0.07, "hole_barrier_eV": 1.11, "work_of_separation_J_per_m2": 1.22, "shortest_distance_across_A": 2.11, "interface_dipole_eV": 0.32}, "standard_errors": {"electron_barrier_eV": 0.2, "hole_barrier_eV": 0.2, "interface_dipole_eV": 0.2}, "definitions": {"electron_barrier_eV": "The substrate's conduction edge less the Fermi level.", "hole_barrier_eV": "The Fermi level less the substrate's valence edge.", "work_of_separation_J_per_m2": "The energy to part the interface into two relaxed slabs, with the film still strained.", "shortest_distance_across_A": "The shortest distance between an atom of the substrate and one of the film.", "interface_dipole_eV": "How far joining raises the film's levels against the substrate's, from where a common vacuum level puts them.", "standard_errors": "Rough allowances for tied endings, a field in a slab, charge in r²SCAN's bands or a semimetal's gap on the k-mesh. They aren't statistical, and leave out the method's own error."}, "search": ["the learned potential PET-MAD, with D3's dispersion, relaxed 48 placings of 3 pairs of endings, and has a work of separation of 1.46 J/m² for this one", "RuP₂ ends, before relaxing and in one cell of its face, in P, Ru at 0.7 Å, P at 1.5 Å, P at 2.9 Å", "NiS ends, before relaxing and in one cell of its face, in NiS, Ni at 1.2 Å, S at 1.6 Å"], "other_endings": ["in the same DFT with NiS ending in Ni, S at 0.3 Å, S at 1.9 Å, Ni at 2.2 Å, which ranks 0.11 J/m² behind: electron barrier −0.06 eV, hole barrier 1.11 eV, dipole +0.54 eV and work of separation 1.26 J/m², with a bare work function of 5.66 eV for NiS and Ni–P nearest across (its joined cell's furthest atom, of Ni, moved 0.79 Å; less sure, for charge in r²SCAN's own bands, a negative barrier and a rearranged bare slab)", "in the same DFT with NiS ending in S, Ni at 0.3 Å, NiS at 1.6 Å, Ni at 2.8 Å, which ranks 0.11 J/m² behind: electron barrier −0.08 eV, hole barrier 1.12 eV, dipole +0.50 eV and work of separation 1.18 J/m², with a bare work function of 5.60 eV for NiS and S–P nearest across (its joined cell's furthest atom, of Ni, moved 0.63 Å; less sure, for charge in r²SCAN's own bands and a negative barrier)"], "bonding": "shortest distance across 2.11 Å (S–P, the film's atom first); contacts within 1.17 times their covalent radii and 0.7 Å of both atoms' shortest: S–P 2.3 per nm² at 2.11–2.18 Å, Ni–P 6.8 per nm² at 2.12–2.36 Å, S–Ru 3.4 per nm² at 2.51–2.65 Å, Ni–Ru 3.4 per nm² at 2.75–2.88 Å", "structure": {"cell_A": [[-5.778, 0.0, 0.0], [-2.889, -15.314, 0.0], [0.0, 0.0, 50.4]], "symbols": "P Ru P P Ru P P Ru P P Ru P P Ru P P Ru P P Ru P P Ru P P Ru P P Ru P P Ru P P Ru P P Ru P P Ru P P Ru P P Ru P P Ru P P Ru P P Ru P P Ru P P Ru P P Ru P P Ru P P Ru P P Ru P P Ru P P Ru P P Ru P P Ru P P Ru P P Ru P P Ru P P Ru P P Ru P P Ru P P Ru P P Ru P P Ru P P Ru P P Ru P P Ru P P Ru P P Ru P P Ru P P Ru P P Ru P P Ru P P Ru P Ni S S Ni Ni S Ni S S Ni Ni S Ni S S Ni Ni S Ni S S Ni Ni S Ni S S Ni Ni S Ni S S Ni Ni S Ni S S Ni Ni S Ni S S Ni Ni S Ni S S Ni Ni S Ni S S Ni Ni S Ni S S Ni Ni S Ni S S Ni Ni S Ni S S Ni Ni S Ni S S Ni Ni S Ni S S Ni Ni S", "substrate_atoms": 144, "positions_from_the_learned_potential_A": [[-5.78, -5.91, 7.12], [-4.34, -7.62, 7.92], [-5.78, -9.35, 8.57], [-4.33, -6.82, 10.01], [-5.78, -10.21, 10.78], [-4.33, -8.49, 11.5], [-5.78, -5.93, 12.97], [-4.33, -7.66, 13.71], [-5.78, -9.38, 14.45], [-4.33, -6.83, 15.91], [-5.78, -10.21, 16.66], [-4.33, -8.48, 17.4], [-5.78, -5.93, 18.86], [-4.33, -7.66, 19.6], [-5.78, -9.38, 20.35], [-4.33, -6.83, 21.8], [-5.78, -10.21, 22.55], [-4.33, -8.48, 23.29], [-5.78, -5.92, 24.77], [-4.35, -7.65, 25.51], [-5.77, -9.4, 26.2], [-4.38, -6.77, 27.72], [-5.75, -10.26, 28.32], [-4.28, -8.49, 29.1], [-5.78, -0.81, 7.12], [-4.34, -2.52, 7.92], [-5.78, -4.25, 8.57], [-4.33, -1.72, 10.01], [-5.78, -5.1, 10.78], [-4.33, -3.39, 11.5], [-5.78, -0.83, 12.97], [-4.33, -2.55, 13.71], [-5.78, -4.28, 14.45], [-4.33, -1.72, 15.91], [-5.78, -5.1, 16.66], [-4.33, -3.38, 17.4], [-5.78, -0.83, 18.86], [-4.33, -2.55, 19.6], [-5.78, -4.28, 20.35], [-4.33, -1.72, 21.8], [-5.78, -5.1, 22.55], [-4.33, -3.38, 23.29], [-5.78, -0.84, 24.74], [-4.33, -2.55, 25.49], [-5.79, -4.26, 26.25], [-4.3, -1.63, 27.64], [-5.88, -4.99, 28.43], [-4.42, -3.24, 29.12], [-2.89, -5.91, 7.12], [-1.45, -7.62, 7.92], [-2.89, -9.35, 8.57], [-1.44, -6.82, 10.01], [-2.89, -10.21, 10.78], [-7.22, -8.49, 11.5], [-2.89, -5.93, 12.97], [-1.44, -7.66, 13.71], [-2.89, -9.38, 14.45], [-1.44, -6.83, 15.91], [-2.89, -10.21, 16.66], [-7.22, -8.48, 17.4], [-2.89, -5.93, 18.86], [-1.44, -7.66, 19.6], [-2.89, -9.38, 20.35], [-1.44, -6.83, 21.8], [-2.89, -10.21, 22.55], [-7.22, -8.48, 23.29], [-2.9, -5.93, 24.77], [-1.45, -7.65, 25.52], [-2.88, -9.37, 26.24], [-1.47, -6.74, 27.7], [-2.86, -10.14, 28.35], [-7.12, -8.54, 28.99], [-2.89, -0.81, 7.12], [-1.45, -2.52, 7.92], [-2.89, -4.25, 8.57], [-1.44, -1.72, 10.01], [-2.89, -5.1, 10.78], [-1.44, -3.39, 11.5], [-2.89, -0.83, 12.97], [-1.44, -2.55, 13.71], [-2.89, -4.28, 14.45], [-1.44, -1.72, 15.91], [-2.89, -5.1, 16.66], [-1.44, -3.38, 17.4], [-2.89, -0.83, 18.86], [-1.44, -2.55, 19.6], [-2.89, -4.28, 20.35], [-1.44, -1.72, 21.8], [-2.89, -5.1, 22.55], [-1.44, -3.38, 23.29], [-2.89, -0.82, 24.75], [-1.46, -2.55, 25.48], [-2.93, -4.28, 26.27], [-1.47, -1.6, 27.6], [-2.93, -5.02, 28.4], [-1.58, -3.27, 28.94], [-5.78, -11.02, 7.12], [-4.34, -12.73, 7.92], [-5.78, -14.46, 8.57], [-4.33, -11.93, 10.01], [-5.78, -15.31, 10.78], [-4.33, -13.6, 11.5], [-5.78, -11.04, 12.97], [-4.33, -12.76, 13.71], [-5.78, -14.49, 14.45], [-4.33, -11.93, 15.91], [-2.89, 0.0, 16.66], [-4.33, -13.59, 17.4], [-5.78, -11.04, 18.86], [-4.33, -12.76, 19.6], [-5.78, -14.49, 20.35], [-4.33, -11.93, 21.8], [-2.89, 0.0, 22.55], [-4.33, -13.59, 23.29], [-5.78, -11.05, 24.73], [-4.32, -12.76, 25.45], [-5.78, -14.47, 26.23], [-4.24, -11.83, 27.55], [-5.74, -15.18, 28.38], [-4.23, -13.52, 28.84], [-2.89, -11.02, 7.12], [-7.22, -12.73, 7.92], [-2.89, -14.46, 8.57], [-7.22, -11.93, 10.01], [-8.67, -15.31, 10.78], [-7.22, -13.6, 11.5], [-2.89, -11.04, 12.97], [-7.22, -12.76, 13.71], [-2.89, -14.49, 14.45], [-7.22, -11.93, 15.91], [0.0, 0.0, 16.66], [-7.22, -13.59, 17.4], [-2.89, -11.04, 18.86], [-7.22, -12.76, 19.6], [-2.89, -14.49, 20.35], [-7.22, -11.93, 21.8], [0.0, 0.0, 22.55], [-7.22, -13.59, 23.29], [-2.87, -11.03, 24.75], [-7.22, -12.78, 25.49], [-2.87, -14.5, 26.21], [-7.25, -11.92, 27.69], [-8.64, -15.31, 28.34], [-7.28, -13.58, 29.16], [-3.71, -14.18, 42.66], [-5.31, -12.92, 43.28], [-4.95, -0.12, 41.8], [-2.88, -1.0, 41.36], [-2.84, -13.91, 40.14], [-5.05, -14.59, 40.11], [-3.02, -1.17, 38.9], [-7.84, -15.22, 38.56], [-5.24, -13.69, 37.03], [-3.26, -15.01, 36.68], [-2.55, -0.06, 35.44], [-4.74, -0.92, 35.42], [-3.25, -14.98, 34.17], [-5.19, -13.73, 33.85], [-7.88, -15.21, 32.14], [-3.06, -1.2, 31.94], [-3.17, -13.93, 30.66], [-5.22, -14.78, 30.88], [-6.02, -1.93, 42.66], [-1.84, -0.67, 43.28], [-4.37, -3.18, 41.8], [-2.3, -4.06, 41.36], [-5.16, -1.66, 40.14], [-1.58, -2.34, 40.11], [-2.44, -4.24, 38.9], [-4.38, -2.97, 38.56], [-1.77, -1.44, 37.03], [-5.58, -2.76, 36.68], [-1.98, -3.12, 35.46], [-4.17, -4.01, 35.48], [-5.56, -2.75, 34.23], [-1.74, -1.43, 33.85], [-4.25, -2.95, 32.45], [-2.44, -4.3, 31.95], [-5.16, -1.82, 30.81], [-1.5, -2.48, 30.91], [-5.44, -5.0, 42.66], [-1.26, -3.73, 43.28], [-3.8, -6.24, 41.8], [-1.73, -7.12, 41.36], [-4.58, -4.72, 40.14], [-6.78, -5.4, 40.11], [-1.86, -7.3, 38.9], [-3.8, -6.03, 38.56], [-1.2, -4.5, 37.03], [-5.0, -5.82, 36.68], [-1.43, -6.18, 35.48], [-3.61, -7.07, 35.45], [-5.03, -5.8, 34.26], [-1.2, -4.5, 33.89], [-3.97, -5.99, 32.28], [-2.05, -7.09, 31.99], [-4.75, -4.49, 30.92], [-6.76, -5.48, 30.79], [-4.87, -8.06, 42.66], [-6.46, -6.8, 43.28], [-3.22, -9.31, 41.8], [-6.93, -10.19, 41.36], [-4.0, -7.78, 40.14], [-6.21, -8.47, 40.11], [-7.06, -10.36, 38.9], [-3.22, -9.1, 38.56], [-6.4, -7.56, 37.03], [-4.42, -8.89, 36.68], [-6.62, -9.28, 35.46], [-3.03, -10.17, 35.46], [-4.46, -8.88, 34.25], [-6.43, -7.55, 33.95], [-3.11, -8.97, 32.53], [-7.15, -10.35, 31.91], [-4.36, -7.9, 31.15], [-6.46, -8.39, 31.07], [-4.29, -11.12, 42.66], [-5.88, -9.86, 43.28], [-2.64, -12.37, 41.8], [-6.35, -13.25, 41.36], [-3.42, -10.84, 40.14], [-5.63, -11.53, 40.11], [-6.48, -13.43, 38.9], [-2.64, -12.16, 38.56], [-5.82, -10.63, 37.03], [-3.84, -11.95, 36.68], [-6.02, -12.35, 35.42], [-8.2, -13.18, 35.38], [-3.86, -11.95, 34.16], [-5.85, -10.66, 33.85], [-2.84, -12.08, 32.04], [-6.71, -13.2, 31.32], [-3.75, -10.42, 31.04], [-5.68, -11.3, 30.57]], "relaxed_positions_A": [[-5.78, -5.91, 7.12], [-4.34, -7.62, 7.92], [-5.78, -9.35, 8.57], [-4.33, -6.82, 10.01], [-5.78, -10.21, 10.78], [-4.33, -8.49, 11.5], [-5.78, -5.93, 12.97], [-4.33, -7.66, 13.71], [-5.78, -9.38, 14.45], [-4.33, -6.83, 15.91], [-5.78, -10.21, 16.66], [-4.33, -8.48, 17.4], [-5.78, -5.93, 18.86], [-4.33, -7.66, 19.6], [-5.78, -9.38, 20.35], [-4.33, -6.83, 21.8], [-5.78, -10.21, 22.55], [-4.33, -8.48, 23.29], [-5.78, -5.94, 24.76], [-4.34, -7.65, 25.5], [-5.76, -9.4, 26.21], [-4.35, -6.76, 27.7], [-5.73, -10.27, 28.33], [-4.24, -8.48, 29.13], [-5.78, -0.81, 7.12], [-4.34, -2.52, 7.92], [-5.78, -4.25, 8.57], [-4.33, -1.72, 10.01], [-5.78, -5.1, 10.78], [-4.33, -3.39, 11.5], [-5.78, -0.83, 12.97], [-4.33, -2.55, 13.71], [-5.78, -4.28, 14.45], [-4.33, -1.72, 15.91], [-5.78, -5.1, 16.66], [-4.33, -3.38, 17.4], [-5.78, -0.83, 18.86], [-4.33, -2.55, 19.6], [-5.78, -4.28, 20.35], [-4.33, -1.72, 21.8], [-5.78, -5.1, 22.55], [-4.33, -3.38, 23.29], [-5.77, -0.86, 24.73], [-4.32, -2.56, 25.5], [-5.77, -4.27, 26.26], [-4.28, -1.66, 27.69], [-5.84, -5.01, 28.42], [-4.42, -3.27, 29.18], [-2.89, -5.91, 7.12], [-1.45, -7.62, 7.92], [-2.89, -9.35, 8.57], [-1.44, -6.82, 10.01], [-2.89, -10.21, 10.78], [-7.22, -8.49, 11.5], [-2.89, -5.93, 12.97], [-1.44, -7.66, 13.71], [-2.89, -9.38, 14.45], [-1.44, -6.83, 15.91], [-2.89, -10.21, 16.66], [-7.22, -8.48, 17.4], [-2.89, -5.93, 18.86], [-1.44, -7.66, 19.6], [-2.89, -9.38, 20.35], [-1.44, -6.83, 21.8], [-2.89, -10.21, 22.55], [-7.22, -8.48, 23.29], [-2.89, -5.94, 24.76], [-1.44, -7.66, 25.51], [-2.87, -9.37, 26.23], [-1.44, -6.75, 27.7], [-2.85, -10.14, 28.36], [-7.09, -8.55, 29.04], [-2.89, -0.81, 7.12], [-1.45, -2.52, 7.92], [-2.89, -4.25, 8.57], [-1.44, -1.72, 10.01], [-2.89, -5.1, 10.78], [-1.44, -3.39, 11.5], [-2.89, -0.83, 12.97], [-1.44, -2.55, 13.71], [-2.89, -4.28, 14.45], [-1.44, -1.72, 15.91], [-2.89, -5.1, 16.66], [-1.44, -3.38, 17.4], [-2.89, -0.83, 18.86], [-1.44, -2.55, 19.6], [-2.89, -4.28, 20.35], [-1.44, -1.72, 21.8], [-2.89, -5.1, 22.55], [-1.44, -3.38, 23.29], [-2.89, -0.84, 24.74], [-1.45, -2.55, 25.49], [-2.9, -4.29, 26.26], [-1.47, -1.6, 27.62], [-2.89, -5.05, 28.41], [-1.56, -3.27, 28.97], [-5.78, -11.02, 7.12], [-4.34, -12.73, 7.92], [-5.78, -14.46, 8.57], [-4.33, -11.93, 10.01], [-5.78, -15.31, 10.78], [-4.33, -13.6, 11.5], [-5.78, -11.04, 12.97], [-4.33, -12.76, 13.71], [-5.78, -14.49, 14.45], [-4.33, -11.93, 15.91], [-2.89, 0.0, 16.66], [-4.33, -13.59, 17.4], [-5.78, -11.04, 18.86], [-4.33, -12.76, 19.6], [-5.78, -14.49, 20.35], [-4.33, -11.93, 21.8], [-2.89, 0.0, 22.55], [-4.33, -13.59, 23.29], [-5.78, -11.06, 24.72], [-4.31, -12.76, 25.45], [-5.77, -14.48, 26.23], [-4.22, -11.85, 27.55], [-5.73, -15.15, 28.39], [-4.23, -13.48, 28.94], [-2.89, -11.02, 7.12], [-7.22, -12.73, 7.92], [-2.89, -14.46, 8.57], [-7.22, -11.93, 10.01], [-8.67, -15.31, 10.78], [-7.22, -13.6, 11.5], [-2.89, -11.04, 12.97], [-7.22, -12.76, 13.71], [-2.89, -14.49, 14.45], [-7.22, -11.93, 15.91], [0.0, 0.0, 16.66], [-7.22, -13.59, 17.4], [-2.89, -11.04, 18.86], [-7.22, -12.76, 19.6], [-2.89, -14.49, 20.35], [-7.22, -11.93, 21.8], [0.0, 0.0, 22.55], [-7.22, -13.59, 23.29], [-2.87, -11.05, 24.74], [-7.22, -12.78, 25.49], [-2.87, -14.51, 26.21], [-7.23, -11.94, 27.71], [-8.64, -15.31, 28.34], [-7.29, -13.58, 29.22], [-3.77, -14.18, 42.69], [-5.36, -12.92, 43.31], [-5.01, -0.11, 41.83], [-2.94, -1.0, 41.39], [-2.9, -13.9, 40.17], [-5.11, -14.59, 40.14], [-3.07, -1.17, 38.93], [-7.9, -15.22, 38.6], [-5.3, -13.68, 37.06], [-3.32, -15.01, 36.72], [-2.6, -0.06, 35.46], [-4.79, -0.93, 35.47], [-3.3, -14.98, 34.21], [-5.27, -13.72, 33.86], [-7.87, -15.24, 32.2], [-3.07, -1.23, 32.03], [-3.18, -14.0, 30.74], [-5.22, -14.84, 30.94], [-6.08, -1.93, 42.69], [-1.9, -0.67, 43.31], [-4.43, -3.18, 41.83], [-2.36, -4.06, 41.39], [-5.21, -1.65, 40.17], [-1.64, -2.34, 40.14], [-2.5, -4.23, 38.93], [-4.43, -2.97, 38.6], [-1.83, -1.43, 37.06], [-5.63, -2.76, 36.72], [-2.03, -3.12, 35.49], [-4.22, -4.02, 35.51], [-5.62, -2.75, 34.28], [-1.78, -1.43, 33.89], [-4.28, -2.97, 32.51], [-2.51, -4.29, 32.01], [-5.16, -1.8, 30.88], [-1.49, -2.5, 30.94], [-5.5, -4.99, 42.69], [-1.32, -3.73, 43.31], [-3.85, -6.24, 41.83], [-1.78, -7.12, 41.39], [-4.64, -4.71, 40.17], [-6.84, -5.4, 40.14], [-1.92, -7.3, 38.93], [-3.86, -6.03, 38.6], [-1.25, -4.5, 37.06], [-5.06, -5.82, 36.72], [-1.49, -6.18, 35.51], [-3.66, -7.07, 35.49], [-5.08, -5.8, 34.28], [-1.25, -4.51, 33.92], [-3.97, -6.0, 32.32], [-2.07, -7.15, 32.03], [-4.79, -4.51, 30.99], [-6.86, -5.52, 30.81], [-4.92, -8.05, 42.69], [-6.52, -6.79, 43.31], [-3.28, -9.3, 41.83], [-6.98, -10.18, 41.39], [-4.06, -7.78, 40.17], [-6.26, -8.46, 40.14], [-7.12, -10.36, 38.93], [-3.28, -9.09, 38.6], [-6.45, -7.56, 37.06], [-4.48, -8.88, 36.72], [-6.68, -9.28, 35.48], [-3.07, -10.17, 35.5], [-4.52, -8.88, 34.3], [-6.48, -7.55, 33.97], [-3.14, -8.99, 32.6], [-7.17, -10.41, 31.93], [-4.34, -7.89, 31.16], [-6.46, -8.45, 31.12], [-4.35, -11.12, 42.69], [-5.94, -9.85, 43.31], [-2.7, -12.36, 41.83], [-6.41, -13.25, 41.39], [-3.48, -10.84, 40.17], [-5.69, -11.53, 40.14], [-6.54, -13.42, 38.93], [-2.7, -12.16, 38.6], [-5.88, -10.62, 37.06], [-3.9, -11.95, 36.72], [-6.08, -12.34, 35.45], [-8.26, -13.19, 35.42], [-3.9, -11.95, 34.19], [-5.88, -10.67, 33.86], [-2.84, -12.09, 32.08], [-6.72, -13.27, 31.42], [-3.75, -10.44, 31.08], [-5.65, -11.37, 30.58]], "largest_force_eV_per_A": 0.046}, "notes_on_the_results": {"warnings": ["The Fermi level has reached r²SCAN's own conduction band, whose carriers hold it back, so the barriers are less sure. The edges are read just behind the relaxed atoms.", "A negative barrier's size isn't reliable, since the edges were corrected after the charge had settled, and the k-mesh misses the band's extremum. It means that there is little or no barrier, and that the other is about the gap.", "Alone, the slab of NiS has rearranged, moving an atom of Ni by 1.3 Å. Its bare levels are that slab's, and the work is measured against it.", "The comparison with measurements ranked the pairs of endings by their works of separation less the learned potential's costs of cutting their faces, and wasn't repeated with this ranking."]}, "run_times": ["structure search with the learned potential PET-MAD and D3 (234 atoms): 565 s on 16 vCPUs (AMD EPYC).", "r²SCAN+rVV10 potentials and edges of a bulk crystal in our DFT code (6 atoms): 6 s on 16 vCPUs (AMD EPYC).", "HSE06 band edges of a bulk crystal in our DFT code (6 atoms): 5 s on 16 vCPUs (AMD EPYC).", "r²SCAN+rVV10 relaxation of a slab in our DFT code, 7 runs (90 to 234 atoms): 243 to 2,055 s each on 16 vCPUs (Intel Xeon).", "r²SCAN+rVV10 single point of a slab in our DFT code, 3 runs (234 atoms): 260 to 426 s each on 60 vCPUs (Intel Xeon).", "r²SCAN+rVV10 single point of a slab in our DFT code, 4 runs (90 to 144 atoms): 113 to 410 s each on 16 vCPUs (Intel Xeon).", "r²SCAN+rVV10 single points of two or three slabs that differ in their far faces, for the ranking, in our DFT code, 2 runs (18 to 24 atoms): 86 to 198 s each on 16 vCPUs (Intel Xeon).", "HSE06 band edges of RuP₂, at listed points and over the zone, in our DFT code (6 atoms): 15 s on 16 vCPUs (Intel Xeon)."]}